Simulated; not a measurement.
{"formula": "MgPdIn", "space_group": "Pnma", "property": "orbital make-up of the electronic states", "method": {"name": "r²SCAN, with Löwdin's projections of the states", "program": "our DFT code", "known_error": "In our tests on 61 crystals, our DFT code and VASP agreed within 0.05 eV on a centre and 1 point on a share nine times in ten, but another choice of orbitals often changes a share by 10 to 60% of itself, and typically moves a centre by 0.1 eV, or by 0.3 for an early metal's d and 0.7 for a metal's p."}, "notes": ["Our DFT code projects the states on free atoms' orbitals, made orthogonal by Löwdin's method, and our own script averages over energy, so counts and shares are approximate.", "A shell's centre is the mean energy of the middle 80% of its filled states, over all its element's atoms, and its marks are the means around their 10% and 90% points. Its count includes its share of the bonds, so a formally empty shell has one too.", "Energies are from the Fermi level, and states are counted down to −12 eV, or −17 for In 5s and In 5p. A shell may have gaps between its marks, so its centre is a mean and needn't be a level. Weight in a distant band can pull a mark far out, and the centre too.", "Densities of states are of both spins, and are converged to about 5%, except beside narrow peaks and in dips. Those at the Fermi level are averaged over about 0.1 eV, so beside a steep edge they take in its tail.", "The rest of the states lies in shells that aren't named, such as most elements' outer s, or in no orbital, as between the atoms. Most metals' empty p shells aren't projected on, so their neighbours' counts and shares take in part of that weight.", "These states are calculated without spin–orbit coupling, which would split In 5p."], "values": {"filled_shells": {"Pd 4d": {"electrons_per_atom": 9.5, "centre_eV": -3.3, "lower_mark_eV": -4.4, "upper_mark_eV": -2.1}, "In 5s": {"electrons_per_atom": 1.3, "centre_eV": -5.85, "lower_mark_eV": -8.3, "upper_mark_eV": -1.3}, "In 5p": {"electrons_per_atom": 2.6, "centre_eV": -2.97, "lower_mark_eV": -6.3, "upper_mark_eV": -0.5}}, "states_at_the_fermi_level_per_eV_per_atom": 0.33, "mean_states_per_eV_per_atom_in_ranges_from_the_fermi_level": {"−1.5 to 0 eV": 0.38, "−0.3 to 0 eV": 0.31, "0 to 0.3 eV": 0.31, "0 to 1.5 eV": 0.25}, "shares_at_the_fermi_level_percent": {"In 5p": 52, "Pd 4d": 15, "In 5s": 8, "the rest": 25}, "states_at_the_fermi_level_per_eV_per_atom_of_its_element": {"Pd 4d": 0.15, "In 5s": 0.083, "In 5p": 0.51}}, "structure": {"cell": {"a": 5.808, "b": 4.354, "c": 8.824}, "sites": [["Mg", "4c", 0.0456, 0.25, 0.203], ["Pd", "4c", 0.2335, 0.25, 0.8526], ["In", "4c", 0.1896, 0.25, 0.5464]], "relaxed_in": "r²SCAN", "starting_structure": "a guess, made by putting other elements into another crystal's structure, and relaxing or resizing it with learned potentials"}, "ground_state": {"method": "r²SCAN", "program": "our DFT code", "energy_above_hull_meV_per_atom": 14, "magnetic_order": "none"}, "notes_on_the_results": {"notes": ["Within 1.5 eV of the Fermi level the density of states, per eV and atom and averaged over about 0.1 eV, is highest (0.42) at −1.30 eV. Within 1.5 eV of the Fermi level it is lowest (0.18) at +1.45 eV."]}, "run_times": {"this_property": ["Our DFT code, r²SCAN single point with density of states (12 atoms, 192 k-points, 1,440-point k-mesh for the density of states): 48 s on 16 vCPUs (Intel Xeon)."]}}